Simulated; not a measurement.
{"series": "Reactions of Ni(CH2CHCH2)2 in the gas: exchange at Ni–CH2CHCH2", "what_changes": "the other molecule", "about": "These values are gathered from the members' own records, and the series may have further members that aren't given here. A pair of members is compared in the methods that have both. The methods disagree on it if two put it in opposite orders, each by more than any stated margin, and it's otherwise too close to tell if one is within that margin. Signs are counted likewise. A percentage is null where the mean size is within the margin. Agreement between methods doesn't show that they're right.", "quantities": [{"quantity": "the reaction's enthalpy at 298 K, in kJ/mol", "methods_and_checks": ["Single points in def2-TZVPD in PySCF, on ωB97X-D3(BJ) structures (or in a few cases ωB97X-V's) that the learned potential OrbMol-v2 proposed, with harmonic thermal terms. Each is one reaction of free molecules in the gas, which was listed by rule, and the pair may react faster in another way. Against measurements on small molecules, ωB97M-V missed three of our five marks. Its reaction enthalpies are off by 7 kJ/mol on average (8%) in 27 cases with no transition metal, which passed, and by 20 (24%) in 14 with one, which missed. Its 16 rates of abstraction are off threefold on average, which passed. Its 12 other rates are off twentyfold, and their changes between like cases by 106%, which missed. The worst are its only two of transition metals: Ti(NMe2)4 with NH3 is ten million times too slow, for no known reason, and Fe(CO)4 with H2, which changes spin, 20,000 times too fast. Its 20 activation energies are off by 7 kJ/mol (42%), which missed. In that order CCSD(T), which lacks that Ti case, is off by 6%, 16%, elevenfold, eightfold and 21%. Four more cases have no calculated rate. Nearly all the rates are of silanes and germanes, and none is of Mo, W, Ru, Rh or Ir, nor of an exchange between centres, a silylation, an addition to an oxo or a transfer of O."], "members": [{"member": "Ni(CH2CHCH2)2 + Al(CH3)3 → Ni(CH2CHCH2)(CH3) + Al(CH2CHCH2)(CH3)2", "note": "Its own record has doubts.", "ωB97M-V": 136.0, "PW6B95-D3(BJ)": 136.0, "PBE0-D3(BJ)": 137.4, "r²SCAN-D4": 147.7}, {"member": "Ni(CH2CHCH2)2 + AlCl3 → Ni(CH2CHCH2)Cl + Al(CH2CHCH2)Cl2", "note": "Its own record has doubts.", "ωB97M-V": 109.7, "PW6B95-D3(BJ)": 109.3, "PBE0-D3(BJ)": 110.0, "r²SCAN-D4": 123.8}, {"member": "Ni(CH2CHCH2)2 + AlH3 → NiH(CH2CHCH2) + AlH2(CH2CHCH2)", "note": "Its own record has doubts.", "ωB97M-V": 109.4, "PW6B95-D3(BJ)": 111.2, "PBE0-D3(BJ)": 112.2, "r²SCAN-D4": 125.5}, {"member": "Ni(CH2CHCH2)2 + BH3 → NiH(CH2CHCH2) + BH2CH2CHCH2", "note": "Its own record has doubts.", "ωB97M-V": 112.9, "PW6B95-D3(BJ)": 116.4, "PBE0-D3(BJ)": 115.4, "r²SCAN-D4": 134.1}, {"member": "Ni(CH2CHCH2)2 + CH3C(O)OH → Ni(CH2CHCH2)(CH3C(O)O) + CH3CHCH2", "note": "Its own record has doubts.", "ωB97M-V": -47.0, "PW6B95-D3(BJ)": -45.3, "PBE0-D3(BJ)": -34.0, "r²SCAN-D4": -31.9}, {"member": "Ni(CH2CHCH2)2 + CH3CH2OH → Ni(CH2CHCH2)(CH3CH2O) + CH3CHCH2", "note": "Its own record has doubts.", "ωB97M-V": 54.4, "PW6B95-D3(BJ)": 53.0, "PBE0-D3(BJ)": 57.9, "r²SCAN-D4": 56.5}, {"member": "Ni(CH2CHCH2)2 + CH3OH → Ni(CH2CHCH2)(CH3O) + CH3CHCH2", "note": "Its own record has doubts.", "ωB97M-V": 65.9, "PW6B95-D3(BJ)": 64.3, "PBE0-D3(BJ)": 68.8, "r²SCAN-D4": 65.5}, {"member": "Ni(CH2CHCH2)2 + CH3SH → Ni(CH2CHCH2)(CH3S) + CH3CHCH2", "note": "Its own record has doubts.", "ωB97M-V": 10.3, "PW6B95-D3(BJ)": 6.9, "PBE0-D3(BJ)": 10.7, "r²SCAN-D4": 16.3}, {"member": "Ni(CH2CHCH2)2 + Ga(CH3)3 → Ni(CH2CHCH2)(CH3) + Ga(CH2CHCH2)(CH3)2", "note": "Its own record has doubts.", "ωB97M-V": 144.8, "PW6B95-D3(BJ)": 147.9, "PBE0-D3(BJ)": 148.1, "r²SCAN-D4": 158.9}, {"member": "Ni(CH2CHCH2)2 + GeH4 → NiH(CH2CHCH2) + GeH3CH2CHCH2", "note": "Its own record has doubts.", "ωB97M-V": 145.3, "PW6B95-D3(BJ)": 154.2, "PBE0-D3(BJ)": 153.6, "r²SCAN-D4": 174.2}, {"member": "Ni(CH2CHCH2)2 + HBr → Ni(CH2CHCH2)Br + CH3CHCH2", "note": "Its own record has doubts.", "ωB97M-V": -39.6, "PW6B95-D3(BJ)": -41.0, "PBE0-D3(BJ)": -36.2, "r²SCAN-D4": -23.8}, {"member": "Ni(CH2CHCH2)2 + HCOOH → Ni(CH2CHCH2)(HCOO) + CH3CHCH2", "note": "Its own record has doubts.", "ωB97M-V": -44.1, "PW6B95-D3(BJ)": -42.2, "PBE0-D3(BJ)": -30.5, "r²SCAN-D4": -27.6}, {"member": "Ni(CH2CHCH2)2 + HCl → Ni(CH2CHCH2)Cl + CH3CHCH2", "note": "Its own record has doubts.", "ωB97M-V": -24.7, "PW6B95-D3(BJ)": -25.3, "PBE0-D3(BJ)": -20.2, "r²SCAN-D4": -10.5}, {"member": "Ni(CH2CHCH2)2 + HI → Ni(CH2CHCH2)I + CH3CHCH2", "note": "Its own record has doubts.", "ωB97M-V": -44.2, "PW6B95-D3(BJ)": -47.4, "PBE0-D3(BJ)": -43.4, "r²SCAN-D4": -29.2}, {"member": "Ni(CH2CHCH2)2 + N2H4 → Ni(CH2CHCH2)(NH2NH) + CH3CHCH2", "note": "Its own record has doubts.", "ωB97M-V": 11.5, "PW6B95-D3(BJ)": 10.3, "PBE0-D3(BJ)": 14.9, "r²SCAN-D4": 12.4}, {"member": "Ni(CH2CHCH2)2 + PH3 → Ni(CH2CHCH2)(PH2) + CH3CHCH2", "note": "Its own record has doubts.", "ωB97M-V": 67.4, "PW6B95-D3(BJ)": 62.3, "PBE0-D3(BJ)": 61.1, "r²SCAN-D4": 68.8}, {"member": "Ni(CH2CHCH2)2 + Si2H6 → Ni(CH2CHCH2)(SiH3) + SiH3CH2CHCH2", "note": "Its own record has doubts.", "ωB97M-V": 74.4, "PW6B95-D3(BJ)": 82.3, "PBE0-D3(BJ)": 86.3, "r²SCAN-D4": 89.3}, {"member": "Ni(CH2CHCH2)2 + Si2H6 → NiH(CH2CHCH2) + CH2CHCH2SiH2SiH3", "note": "Its own record has doubts.", "ωB97M-V": 132.6, "PW6B95-D3(BJ)": 142.5, "PBE0-D3(BJ)": 141.0, "r²SCAN-D4": 162.1}, {"member": "Ni(CH2CHCH2)2 + SiCl(CH3)3 → Ni(CH2CHCH2)Cl + Si(CH2CHCH2)(CH3)3", "note": "Its own record has doubts.", "ωB97M-V": 83.6, "PW6B95-D3(BJ)": 86.5, "PBE0-D3(BJ)": 86.5, "r²SCAN-D4": 100.0}, {"member": "Ni(CH2CHCH2)2 + SiH2Cl2 → Ni(CH2CHCH2)Cl + SiH2ClCH2CHCH2", "note": "Its own record has doubts.", "ωB97M-V": 60.7, "PW6B95-D3(BJ)": 63.4, "PBE0-D3(BJ)": 63.1, "r²SCAN-D4": 77.0}, {"member": "Ni(CH2CHCH2)2 + SiH3N(CH3)2 → Ni(CH2CHCH2)(N(CH3)2) + SiH3CH2CHCH2", "note": "Its own record has doubts.", "ωB97M-V": 117.9, "PW6B95-D3(BJ)": 113.8, "PBE0-D3(BJ)": 109.5, "r²SCAN-D4": 105.7}, {"member": "Ni(CH2CHCH2)2 + SiH4 → Ni(CH2CHCH2)(SiH3) + CH3CHCH2", "note": "Its own record has doubts.", "ωB97M-V": 77.9, "PW6B95-D3(BJ)": 76.7, "PBE0-D3(BJ)": 76.9, "r²SCAN-D4": 84.0}, {"member": "Ni(CH2CHCH2)2 + Zn(C2H5)2 → Ni(CH2CHCH2)(C2H5) + Zn(CH2CHCH2)(C2H5)", "note": "Its own record has doubts.", "ωB97M-V": 90.2, "PW6B95-D3(BJ)": 90.2, "PBE0-D3(BJ)": 90.3, "r²SCAN-D4": 94.2}], "agreement": {"margin": 4.0, "all methods": {"on_each_member's_sign": {"agree": 23, "disagree": 0}, "on_each_pair's_order": {"agree": 230, "disagree": 7, "too_close_to_tell": 16}}, "PW6B95-D3(BJ) against ωB97M-V": {"on_each_member's_sign": {"agree": 23, "disagree": 0}, "on_each_pair's_order": {"agree": 236, "disagree": 0, "too_close_to_tell": 17}, "mean_difference": 0.9, "mean_absolute_difference_as_percent_of_the_mean_size": 3.8, "mean_absolute_difference_in_changes_between_members_as_percent_of_their_mean_size": 5.9}, "PBE0-D3(BJ) against ωB97M-V": {"on_each_member's_sign": {"agree": 23, "disagree": 0}, "on_each_pair's_order": {"agree": 232, "disagree": 2, "too_close_to_tell": 19}, "mean_difference": 3.22, "mean_absolute_difference_as_percent_of_the_mean_size": 5.8, "mean_absolute_difference_in_changes_between_members_as_percent_of_their_mean_size": 7.7}, "r²SCAN-D4 against ωB97M-V": {"on_each_member's_sign": {"agree": 23, "disagree": 0}, "on_each_pair's_order": {"agree": 234, "disagree": 6, "too_close_to_tell": 13}, "mean_difference": 11.6, "mean_absolute_difference_as_percent_of_the_mean_size": 16.2, "mean_absolute_difference_in_changes_between_members_as_percent_of_their_mean_size": 14.1}}}, {"quantity": "the enthalpy of the fastest path's highest saddle over the free reactants at 298 K, in kJ/mol", "methods_and_checks": ["Single points in def2-TZVPD in PySCF, on ωB97X-D3(BJ) structures (or in a few cases ωB97X-V's) that the learned potential OrbMol-v2 proposed, with harmonic thermal terms. Each is one reaction of free molecules in the gas, which was listed by rule, and the pair may react faster in another way. Against measurements on small molecules, ωB97M-V missed three of our five marks. Its reaction enthalpies are off by 7 kJ/mol on average (8%) in 27 cases with no transition metal, which passed, and by 20 (24%) in 14 with one, which missed. Its 16 rates of abstraction are off threefold on average, which passed. Its 12 other rates are off twentyfold, and their changes between like cases by 106%, which missed. The worst are its only two of transition metals: Ti(NMe2)4 with NH3 is ten million times too slow, for no known reason, and Fe(CO)4 with H2, which changes spin, 20,000 times too fast. Its 20 activation energies are off by 7 kJ/mol (42%), which missed. In that order CCSD(T), which lacks that Ti case, is off by 6%, 16%, elevenfold, eightfold and 21%. Four more cases have no calculated rate. Nearly all the rates are of silanes and germanes, and none is of Mo, W, Ru, Rh or Ir, nor of an exchange between centres, a silylation, an addition to an oxo or a transfer of O."], "members": [{"member": "Ni(CH2CHCH2)2 + AlCl3 → Ni(CH2CHCH2)Cl + Al(CH2CHCH2)Cl2", "note": "Its own record has doubts.", "ωB97M-V": -45.7, "PW6B95-D3(BJ)": -46.8, "PBE0-D3(BJ)": -44.6, "r²SCAN-D4": -35.3}, {"member": "Ni(CH2CHCH2)2 + AlH3 → NiH(CH2CHCH2) + AlH2(CH2CHCH2)", "note": "Its own record has doubts.", "ωB97M-V": -97.4, "PW6B95-D3(BJ)": -98.9, "PBE0-D3(BJ)": -103.5, "r²SCAN-D4": -105.8}, {"member": "Ni(CH2CHCH2)2 + CH3C(O)OH → Ni(CH2CHCH2)(CH3C(O)O) + CH3CHCH2", "note": "Its own record has doubts.", "ωB97M-V": 39.3, "PW6B95-D3(BJ)": 43.7, "PBE0-D3(BJ)": 31.4, "r²SCAN-D4": 2.7}, {"member": "Ni(CH2CHCH2)2 + CH3CH2OH → Ni(CH2CHCH2)(CH3CH2O) + CH3CHCH2", "note": "Its own record has doubts.", "ωB97M-V": 46.4, "PW6B95-D3(BJ)": 49.2, "PBE0-D3(BJ)": 37.9, "r²SCAN-D4": 27.8}, {"member": "Ni(CH2CHCH2)2 + CH3OH → Ni(CH2CHCH2)(CH3O) + CH3CHCH2", "note": "Its own record has doubts.", "ωB97M-V": 49.5, "PW6B95-D3(BJ)": 52.0, "PBE0-D3(BJ)": 40.8, "r²SCAN-D4": 31.0}, {"member": "Ni(CH2CHCH2)2 + CH3SH → Ni(CH2CHCH2)(CH3S) + CH3CHCH2", "note": "Its own record has doubts.", "ωB97M-V": 37.6, "PW6B95-D3(BJ)": 31.5, "PBE0-D3(BJ)": 12.1, "r²SCAN-D4": 7.3}, {"member": "Ni(CH2CHCH2)2 + GeH4 → NiH(CH2CHCH2) + GeH3CH2CHCH2", "note": "Its own record has doubts.", "ωB97M-V": 77.9, "PW6B95-D3(BJ)": 82.9, "PBE0-D3(BJ)": 73.4, "r²SCAN-D4": 62.8}, {"member": "Ni(CH2CHCH2)2 + HBr → Ni(CH2CHCH2)Br + CH3CHCH2", "note": "Its own record has doubts.", "ωB97M-V": 25.8, "PW6B95-D3(BJ)": 22.5, "PBE0-D3(BJ)": 10.5, "r²SCAN-D4": -6.0}, {"member": "Ni(CH2CHCH2)2 + HCOOH → Ni(CH2CHCH2)(HCOO) + CH3CHCH2", "note": "Its own record has doubts.", "ωB97M-V": 34.6, "PW6B95-D3(BJ)": 38.4, "PBE0-D3(BJ)": 26.2, "r²SCAN-D4": -2.1}, {"member": "Ni(CH2CHCH2)2 + HCl → Ni(CH2CHCH2)Cl + CH3CHCH2", "note": "Its own record has doubts.", "ωB97M-V": 40.7, "PW6B95-D3(BJ)": 38.5, "PBE0-D3(BJ)": 26.8, "r²SCAN-D4": 9.9}, {"member": "Ni(CH2CHCH2)2 + HI → Ni(CH2CHCH2)I + CH3CHCH2", "note": "Its own record has doubts.", "ωB97M-V": 16.4, "PW6B95-D3(BJ)": 11.5, "PBE0-D3(BJ)": -0.6, "r²SCAN-D4": -19.3}, {"member": "Ni(CH2CHCH2)2 + N2H4 → Ni(CH2CHCH2)(NH2NH) + CH3CHCH2", "note": "Its own record has doubts.", "ωB97M-V": 69.5, "PW6B95-D3(BJ)": 69.9, "PBE0-D3(BJ)": 53.1, "r²SCAN-D4": 39.7}, {"member": "Ni(CH2CHCH2)2 + PH3 → Ni(CH2CHCH2)(PH2) + CH3CHCH2", "note": "Its own record has doubts.", "ωB97M-V": 97.4, "PW6B95-D3(BJ)": 95.3, "PBE0-D3(BJ)": 78.0, "r²SCAN-D4": 59.2}, {"member": "Ni(CH2CHCH2)2 + Si2H6 → Ni(CH2CHCH2)(SiH3) + SiH3CH2CHCH2", "note": "Its own record has doubts.", "ωB97M-V": 8.6, "PW6B95-D3(BJ)": 16.9, "PBE0-D3(BJ)": 12.8, "r²SCAN-D4": 1.4}, {"member": "Ni(CH2CHCH2)2 + Si2H6 → NiH(CH2CHCH2) + CH2CHCH2SiH2SiH3", "note": "Its own record has doubts.", "ωB97M-V": 63.3, "PW6B95-D3(BJ)": 66.3, "PBE0-D3(BJ)": 56.2, "r²SCAN-D4": 49.2}, {"member": "Ni(CH2CHCH2)2 + SiCl(CH3)3 → Ni(CH2CHCH2)Cl + Si(CH2CHCH2)(CH3)3", "note": "Its own record has doubts.", "ωB97M-V": 113.2, "PW6B95-D3(BJ)": 109.9, "PBE0-D3(BJ)": 111.5, "r²SCAN-D4": 101.2}, {"member": "Ni(CH2CHCH2)2 + SiH2Cl2 → Ni(CH2CHCH2)Cl + SiH2ClCH2CHCH2", "note": "Its own record has doubts.", "ωB97M-V": 72.0, "PW6B95-D3(BJ)": 69.9, "PBE0-D3(BJ)": 66.9, "r²SCAN-D4": 48.9}, {"member": "Ni(CH2CHCH2)2 + SiH4 → Ni(CH2CHCH2)(SiH3) + CH3CHCH2", "note": "Its own record has doubts.", "ωB97M-V": 59.9, "PW6B95-D3(BJ)": 68.7, "PBE0-D3(BJ)": 53.7, "r²SCAN-D4": 34.3}, {"member": "Ni(CH2CHCH2)2 + Zn(C2H5)2 → Ni(CH2CHCH2)(C2H5) + Zn(CH2CHCH2)(C2H5)", "note": "Its own record has doubts.", "ωB97M-V": 12.1, "PW6B95-D3(BJ)": 12.3, "PBE0-D3(BJ)": 9.0, "r²SCAN-D4": -9.4}], "agreement": {"margin": 4.0, "all methods": {"on_each_member's_sign": {"agree": 13, "disagree": 3, "too_close_to_tell": 3}, "on_each_pair's_order": {"agree": 146, "disagree": 7, "too_close_to_tell": 18}}, "PW6B95-D3(BJ) against ωB97M-V": {"on_each_member's_sign": {"agree": 19, "disagree": 0}, "on_each_pair's_order": {"agree": 156, "disagree": 1, "too_close_to_tell": 14}, "mean_difference": 0.663, "mean_absolute_difference_as_percent_of_the_mean_size": 6.5, "mean_absolute_difference_in_changes_between_members_as_percent_of_their_mean_size": 9.5}, "PBE0-D3(BJ) against ωB97M-V": {"on_each_member's_sign": {"agree": 18, "disagree": 0, "too_close_to_tell": 1}, "on_each_pair's_order": {"agree": 153, "disagree": 2, "too_close_to_tell": 16}, "mean_difference": -8.92, "mean_absolute_difference_as_percent_of_the_mean_size": 17.9, "mean_absolute_difference_in_changes_between_members_as_percent_of_their_mean_size": 16.4}, "r²SCAN-D4 against ωB97M-V": {"on_each_member's_sign": {"agree": 13, "disagree": 3, "too_close_to_tell": 3}, "on_each_pair's_order": {"agree": 152, "disagree": 4, "too_close_to_tell": 15}, "mean_difference": -22.3, "mean_absolute_difference_as_percent_of_the_mean_size": 44.1, "mean_absolute_difference_in_changes_between_members_as_percent_of_their_mean_size": 27.8}}}]}